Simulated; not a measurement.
{"series": "Wet etching by OH⁻, with 4 further water molecules: Si(OH)₃ bound to SiH₃ through a bridge", "what_changes": "the bridge", "about": "These values are gathered from the members' own records, and the series may have further members that aren't given here. A pair of members is compared in the methods that have both. The methods disagree on it if two put it in opposite orders, each by more than any stated margin, and it's otherwise too close to tell if one is within that margin. Signs are counted likewise. A percentage is null where the mean size is within the margin. Agreement between methods doesn't show that they're right.", "quantities": [{"quantity": "the free-energy barrier at 25 °C, in kJ/mol, as the largest rise from the separate reactants, their complex or an intermediate", "methods_and_checks": ["Each cluster is a free molecule, whose name gives the bond that breaks after a dash, or as atoms 1 and 2 of its SMILES, and one step's rate isn't a film's etch rate. The functionals' values are def2-TZVPD single points by PySCF 2.15.1, in SMD water unless another continuum is named, on B3LYP-D4's structures, which a learned potential proposed, and with B3LYP-D4's vibrations. Any CCSD(T) is Psi4 1.11's DLPNO, with MP2's correction to the basis limit and ωB97M-V's solvation. The separate reactants are the cluster alone, and the etchant with its waters, each at 1 mol/L but for water, which is pure. Every method's barrier is along the path whose top is the lowest found by ωB97M-V, though it may start from a minimum beside that path, and every method's highest free energy is on that same path, which needn't be the lowest by the other methods. These calculations missed their check against measurements. ωB97M-V's barriers are 13 kJ/mol (17%) off on average for molecules in water, and order 49 of 53 clearly different pairs rightly, but its differences are about as far off as the measured ones are large. Against films' etch rates it's 27 kJ/mol (30%) off for Si, Ge and their compounds, and 44 (54%) too low for metals' oxides. It orders only 24 of 35 clear pairs of films rightly, and wrongly makes nitride faster than silica in dilute HF, and Ge slower than Si in H₂O₂.", "Water's own path also runs in such a bath, so a barrier above water's doesn't mean that this etchant slows the step."], "members": [{"member": "Si(OH)₃–OSiH₃", "note": "Associative.", "ωB97M-V": 61.2, "PBE0-D3(BJ)": 69.9, "r²SCAN-D4": 63.6, "LC-ωPBE-D3(BJ)": 67.3, "ωB97M-V in C-PCM": 58.2}, {"member": "Si(OH)₃–NHSiH₃", "note": "Associative.", "ωB97M-V": 61.5, "PBE0-D3(BJ)": 64.4, "r²SCAN-D4": 59.4, "LC-ωPBE-D3(BJ)": 61.5, "ωB97M-V in C-PCM": 61.0}, {"member": "Si(OH)₃–CH₂SiH₃", "note": "Associative. Its record lists a doubt.", "ωB97M-V": 104.5, "PBE0-D3(BJ)": 108.1, "r²SCAN-D4": 107.0, "LC-ωPBE-D3(BJ)": 118.3, "ωB97M-V in C-PCM": 100.9}], "agreement": {"margin": 4.0, "all methods": {"on_each_member's_sign": {"agree": 3, "disagree": 0}, "on_each_pair's_order": {"agree": 2, "disagree": 0, "too_close_to_tell": 1}}, "PBE0-D3(BJ) against ωB97M-V": {"on_each_member's_sign": {"agree": 3, "disagree": 0}, "on_each_pair's_order": {"agree": 2, "disagree": 0, "too_close_to_tell": 1}, "mean_difference": 5.07, "mean_absolute_difference_as_percent_of_the_mean_size": 6.7, "mean_absolute_difference_in_changes_between_members_as_percent_of_their_mean_size": 13.4}, "r²SCAN-D4 against ωB97M-V": {"on_each_member's_sign": {"agree": 3, "disagree": 0}, "on_each_pair's_order": {"agree": 2, "disagree": 0, "too_close_to_tell": 1}, "mean_difference": 0.933, "mean_absolute_difference_as_percent_of_the_mean_size": 3.1, "mean_absolute_difference_in_changes_between_members_as_percent_of_their_mean_size": 10.6}, "LC-ωPBE-D3(BJ) against ωB97M-V": {"on_each_member's_sign": {"agree": 3, "disagree": 0}, "on_each_pair's_order": {"agree": 2, "disagree": 0, "too_close_to_tell": 1}, "mean_difference": 6.63, "mean_absolute_difference_as_percent_of_the_mean_size": 8.8, "mean_absolute_difference_in_changes_between_members_as_percent_of_their_mean_size": 31.9}, "ωB97M-V in C-PCM against ωB97M-V": {"on_each_member's_sign": {"agree": 3, "disagree": 0}, "on_each_pair's_order": {"agree": 2, "disagree": 0, "too_close_to_tell": 1}, "mean_difference": -2.37, "mean_absolute_difference_as_percent_of_the_mean_size": 3.1, "mean_absolute_difference_in_changes_between_members_as_percent_of_their_mean_size": 7.2}}}, {"quantity": "the path's highest free energy above the separate reactants at 25 °C, in kJ/mol", "methods_and_checks": ["Each cluster is a free molecule, whose name gives the bond that breaks after a dash, or as atoms 1 and 2 of its SMILES, and one step's rate isn't a film's etch rate. The functionals' values are def2-TZVPD single points by PySCF 2.15.1, in SMD water unless another continuum is named, on B3LYP-D4's structures, which a learned potential proposed, and with B3LYP-D4's vibrations. Any CCSD(T) is Psi4 1.11's DLPNO, with MP2's correction to the basis limit and ωB97M-V's solvation. The separate reactants are the cluster alone, and the etchant with its waters, each at 1 mol/L but for water, which is pure. Every method's barrier is along the path whose top is the lowest found by ωB97M-V, though it may start from a minimum beside that path, and every method's highest free energy is on that same path, which needn't be the lowest by the other methods. These calculations missed their check against measurements. ωB97M-V's barriers are 13 kJ/mol (17%) off on average for molecules in water, and order 49 of 53 clearly different pairs rightly, but its differences are about as far off as the measured ones are large. Against films' etch rates it's 27 kJ/mol (30%) off for Si, Ge and their compounds, and 44 (54%) too low for metals' oxides. It orders only 24 of 35 clear pairs of films rightly, and wrongly makes nitride faster than silica in dilute HF, and Ge slower than Si in H₂O₂.", "Water's own path also runs in such a bath, so a barrier above water's doesn't mean that this etchant slows the step."], "members": [{"member": "Si(OH)₃–OSiH₃", "ωB97M-V": 45.5, "PBE0-D3(BJ)": 48.6, "r²SCAN-D4": 42.9, "LC-ωPBE-D3(BJ)": 53.6, "ωB97M-V in C-PCM": 38.3}, {"member": "Si(OH)₃–NHSiH₃", "ωB97M-V": 49.3, "PBE0-D3(BJ)": 46.6, "r²SCAN-D4": 41.7, "LC-ωPBE-D3(BJ)": 51.7, "ωB97M-V in C-PCM": 44.0}, {"member": "Si(OH)₃–CH₂SiH₃", "ωB97M-V": 96.7, "PBE0-D3(BJ)": 97.2, "r²SCAN-D4": 93.5, "LC-ωPBE-D3(BJ)": 115.7, "ωB97M-V in C-PCM": 86.5}], "agreement": {"margin": 4.0, "all methods": {"on_each_member's_sign": {"agree": 3, "disagree": 0}, "on_each_pair's_order": {"agree": 2, "disagree": 0, "too_close_to_tell": 1}}, "PBE0-D3(BJ) against ωB97M-V": {"on_each_member's_sign": {"agree": 3, "disagree": 0}, "on_each_pair's_order": {"agree": 2, "disagree": 0, "too_close_to_tell": 1}, "mean_difference": 0.3, "mean_absolute_difference_as_percent_of_the_mean_size": 3.3, "mean_absolute_difference_in_changes_between_members_as_percent_of_their_mean_size": 11.3}, "r²SCAN-D4 against ωB97M-V": {"on_each_member's_sign": {"agree": 3, "disagree": 0}, "on_each_pair's_order": {"agree": 2, "disagree": 0, "too_close_to_tell": 1}, "mean_difference": -4.47, "mean_absolute_difference_as_percent_of_the_mean_size": 7.0, "mean_absolute_difference_in_changes_between_members_as_percent_of_their_mean_size": 9.8}, "LC-ωPBE-D3(BJ) against ωB97M-V": {"on_each_member's_sign": {"agree": 3, "disagree": 0}, "on_each_pair's_order": {"agree": 2, "disagree": 0, "too_close_to_tell": 1}, "mean_difference": 9.83, "mean_absolute_difference_as_percent_of_the_mean_size": 15.4, "mean_absolute_difference_in_changes_between_members_as_percent_of_their_mean_size": 32.4}, "ωB97M-V in C-PCM against ωB97M-V": {"on_each_member's_sign": {"agree": 3, "disagree": 0}, "on_each_pair's_order": {"agree": 2, "disagree": 0, "too_close_to_tell": 1}, "mean_difference": -7.57, "mean_absolute_difference_as_percent_of_the_mean_size": 11.9, "mean_absolute_difference_in_changes_between_members_as_percent_of_their_mean_size": 9.6}}}]}